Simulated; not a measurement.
{"series": "The size of Ga on a site of P in crystals with a gap, at the charge -1", "what_changes": "the host", "about": "These values are gathered from the members' own records, and the series may have further members that aren't given here. A pair of members is compared in the methods that have both. The methods disagree on it if two put it in opposite orders, each by more than any stated margin, and it's otherwise too close to tell if one is within that margin. Signs are counted likewise. A percentage is null where the mean size is within the margin. Agreement between methods doesn't show that they're right.", "quantities": [{"quantity": "the relaxation volume with the Fermi level tied to the valence band's edge, in Å³", "methods_and_checks": ["Plane-wave PAW DFT, from supercells' stresses, with each method on its own lattice. Against measurements, and as a share of their mean size, HSE06 missed the volumes of 12 dopants in Si, Ge, GaAs and diamond by 20% on average, the pressure shifts of 16 levels in Si, Ge, GaAs and InP by 19%, and the traceless dipoles of 6 defects in Si and diamond by 26%, with every clear sign right. Most of those levels' shifts are largely the band's own. No other host was checked, and so no oxide or nitride."], "members": [{"member": "zinc-blende GaP", "HSE06": 8.5, "DD-r²SCAN": 7.8, "r²SCAN": 7.5}, {"member": "zinc-blende InP", "HSE06": 10.4, "DD-r²SCAN": 9.4, "r²SCAN": 8.5}], "agreement": {"margin": 0.7, "all methods": {"on_each_member's_sign": {"agree": 2, "disagree": 0}, "on_each_pair's_order": {"agree": 1, "disagree": 0}}, "DD-r²SCAN against HSE06": {"on_each_member's_sign": {"agree": 2, "disagree": 0}, "on_each_pair's_order": {"agree": 1, "disagree": 0}, "mean_difference": -0.85, "mean_absolute_difference_as_percent_of_the_mean_size": 9.0, "mean_absolute_difference_in_changes_between_members_as_percent_of_their_mean_size": 15.8}, "r²SCAN against HSE06": {"on_each_member's_sign": {"agree": 2, "disagree": 0}, "on_each_pair's_order": {"agree": 1, "disagree": 0}, "mean_difference": -1.45, "mean_absolute_difference_as_percent_of_the_mean_size": 15.3, "mean_absolute_difference_in_changes_between_members_as_percent_of_their_mean_size": 47.4}}}]}